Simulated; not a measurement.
{"material": "Pmn2₁ Ag₃PS₄(100) on F-43m BP(110)", "family": "junctions of semiconductors and insulators", "design": {"substrate": "BP", "film": "Ag3PS4", "fit": 1}, "method": "One abrupt interface between two stoichiometric slabs in vacuum, at 0 K, with the film strained to the substrate. Indices are on the axes of each space group's standard setting. Each crystal was relaxed beforehand in r²SCAN+rVV10 in VASP. The learned potential PET-MAD ranked its faces and endings, and with D3 chose the arrangement, and but for magnetic metals and some other magnets set the film's thinning and inner displacements and each slab's far face, which DFT holds as they are. r²SCAN+rVV10 in our DFT code (PAW, 480 eV, dipole correction) relaxed up to 6 Å on each side of the interface, and the same atoms of each slab alone, for up to three pairs of endings. The values are those of the pair with the highest work of separation less the cost of its two cuts, which is the potential's less what the bare slabs gain in DFT. Band edges are those of the unstrained bulk crystals in HSE06, plus any spin–orbit shift from r²SCAN in VASP, lined up by the atoms' potentials in each slab's middle, and followed to the interface along any field there.", "check_against_measurements": {"summary": "The valence offsets were compared with published measurements on 103 pairs, whatever face was measured, and the conduction offsets on 40, many of them derived from measured gaps. They were 0.91 and 0.93 eV off (root mean square). Half of the valence offsets were within 0.38 eV, but 19 missed by over 1 eV, and the worst by 3.9 eV. Sorted afterwards, those with a face that is said to be made neutral by a partly filled plane, or with a warning of a field, did no better than predicting no change, and those with a gap of over 6 eV were about 1.2 eV off. The work and the dipole are unchecked. About a fifth of the library was added after this comparison: most of its magnets, ordered alloys and semimetals, every crystal of over 24 atoms, and those with Pr, Nd or a noble gas.", "properties": {"valence offset": {"bar": "missed, with a mean error in a change of 0.92 eV, against a bar of 0.35 and 1.76 for predicting no change", "least_change_taken_as_resolved": "0.95 eV"}, "conduction offset": {"bar": "missed, with a mean error in a change of 0.70 eV, against a bar of 0.35 and 1.42 for predicting no change", "least_change_taken_as_resolved": "0.95 eV"}}}, "known_limit": "Our DFT code often warns that a k-mesh, which is shifted off Γ, lacks the crystal's symmetry. For 107 bulk crystals with that warning, the HSE06 gaps were within 0.1 eV of VASP's. Its effect on the slabs is untested.", "warnings": ["Nothing tests how far the two crystals would react in time, or whether this interface could be grown. Other faces, endings or oxygen contents can give very different values."], "caution": "Some of these results are doubtful; see the notes after them.", "substrate": {"formula": "BP", "space_group": "F-43m", "lattice_lengths_A": [4.527, 4.527, 4.527], "face": "(110)", "cells_in_the_ending": 1, "outer_planes_before_relaxing": "BP, BP at 1.6 Å", "on_the_relaxed_bare_face": "each element's outermost atom lies at a depth of 0.0 Å for P and 0.5 Å for B", "hse06_gap_eV": 1.95, "r2scan_rvv10_gap_without_spin_orbit_coupling_eV": 1.38, "spin_orbit_coupling_included": false, "bare_ionisation_energy_eV": 6.09, "bare_electron_affinity_eV": 4.14}, "film": {"formula": "Ag3PS4", "space_group": "Pmn2_1", "lattice_lengths_A": [7.557, 6.855, 6.489], "face": "(100)", "cells_in_the_ending": 1, "outer_planes_before_relaxing": "AgS, AgPS₂ at 1.7 Å", "on_the_relaxed_bare_face": "each element's outermost atom lies at a depth of 0.0 Å for S, 0.6 Å for Ag and 1.6 Å for P", "note": "The lattice lengths are the unstrained crystal's, and the bare levels the strained film's.", "hse06_gap_eV": 2.3, "r2scan_rvv10_gap_without_spin_orbit_coupling_eV": 1.55, "spin_orbit_coupling_included": true, "bare_ionisation_energy_eV": 6.05, "bare_electron_affinity_eV": 3.76}, "fit": "2 cells of Ag₃PS₄(100) on 6 of BP(110), with [001] along [1-10], in 86.9 Å² and 264 atoms; the film is strained by −0.9% and −1.3% in the plane and +1.3% along its normal", "values": {"valence_offset_eV": -0.69, "conduction_offset_eV": -0.34, "work_of_separation_J_per_m2": 1.03, "shortest_distance_across_A": 1.94, "interface_dipole_eV": -0.72, "alignment": "staggered (type II), with the lower conduction edge in Ag₃PS₄ and the higher valence edge in BP"}, "standard_errors": {}, "definitions": {"valence_offset_eV": "The film's valence edge less the substrate's.", "conduction_offset_eV": "The film's conduction edge less the substrate's.", "work_of_separation_J_per_m2": "The energy to part the interface into two relaxed slabs, with the film still strained.", "shortest_distance_across_A": "The shortest distance between an atom of the substrate and one of the film.", "interface_dipole_eV": "How far joining raises the film's levels against the substrate's, from where a common vacuum level puts them."}, "search": ["the learned potential PET-MAD, with D3's dispersion, relaxed 32 placings, and has a work of separation of 1.03 J/m² for this one", "BP ends, before relaxing and in one cell of its face, in BP, BP at 1.6 Å", "Ag₃PS₄ ends, before relaxing and in one cell of its face, in AgS, AgPS₂ at 1.7 Å"], "other_endings": [], "bonding": "shortest distance across 1.94 Å (S–B, the film's atom first); contacts within 1.17 times their covalent radii and 0.7 Å of both atoms' shortest: S–B 3.5 per nm² at 1.94–2.00 Å, Ag–B 3.5 per nm² at 2.38–2.68 Å, Ag–P 6.9 per nm² at 2.50–2.74 Å", "structure": {"cell_A": [[6.402, 0.0, 0.0], [0.0, 13.581, 0.0], [0.0, 0.0, 60.48]], "symbols": "B P B P B P B P B P B P B P B P B P B P B P B P B P B P B P B P B P B P B P B P B P B P B P B P B P B P B P B P B P B P B P B P B P B P B P B P B P B P B P B P B P B P B P B P B P B P B P B P B P B P B P B P B P B P B P B P B P B P B P B P B P B P B P B P B P B P B P B P B P B P B P B P B P B P B P B P B P B P B P B P B P B P B P B P Ag S Ag P S S S Ag Ag S Ag P S S S Ag Ag S Ag P S S S Ag Ag S Ag P S S S Ag Ag S Ag P S S S Ag Ag S Ag P S S S Ag Ag S Ag P S S S Ag Ag S Ag P S S S Ag Ag S Ag P S S S Ag Ag S Ag P S S S Ag Ag S Ag P S S S Ag Ag S Ag P S S S Ag", "substrate_atoms": 168, "positions_from_the_learned_potential_A": [[1.6, 2.03, 8.35], [0.0, 1.09, 7.87], [0.0, 0.0, 9.59], [1.6, 3.43, 9.62], [1.6, 2.26, 11.23], [0.0, 1.13, 11.21], [0.0, 0.0, 12.82], [1.6, 3.4, 12.82], [1.6, 2.26, 14.42], [0.0, 1.13, 14.42], [0.0, 0.0, 16.02], [1.6, 3.4, 16.02], [1.6, 2.26, 17.62], [0.0, 1.13, 17.62], [0.0, 0.0, 19.22], [1.6, 3.4, 19.22], [1.6, 2.26, 20.82], [0.0, 1.13, 20.82], [0.0, 0.0, 22.42], [1.6, 3.4, 22.42], [1.6, 2.25, 24.02], [0.0, 1.12, 24.04], [0.0, 13.58, 25.68], [1.6, 3.37, 25.62], [1.61, 2.26, 27.26], [0.01, 1.15, 27.31], [0.0, 13.57, 28.91], [1.59, 3.49, 28.85], [1.6, 6.56, 8.35], [0.0, 5.61, 7.87], [0.0, 4.53, 9.59], [1.6, 7.95, 9.62], [1.6, 6.79, 11.23], [0.0, 5.66, 11.21], [0.0, 4.53, 12.82], [1.6, 7.92, 12.82], [1.6, 6.79, 14.42], [0.0, 5.66, 14.42], [0.0, 4.53, 16.02], [1.6, 7.92, 16.02], [1.6, 6.79, 17.62], [0.0, 5.66, 17.62], [0.0, 4.53, 19.22], [1.6, 7.92, 19.22], [1.6, 6.79, 20.82], [0.0, 5.66, 20.82], [0.0, 4.53, 22.42], [1.6, 7.92, 22.42], [1.6, 6.79, 24.0], [6.4, 5.66, 24.01], [6.4, 4.5, 25.58], [1.6, 7.95, 25.58], [1.57, 6.79, 27.12], [6.39, 5.68, 27.12], [0.0, 4.56, 28.66], [1.54, 7.81, 28.78], [1.6, 11.08, 8.35], [0.0, 10.14, 7.87], [0.0, 9.06, 9.59], [1.6, 12.48, 9.62], [1.6, 11.32, 11.23], [0.0, 10.18, 11.21], [0.0, 9.05, 12.82], [1.6, 12.45, 12.82], [1.6, 11.32, 14.42], [0.0, 10.19, 14.42], [0.0, 9.05, 16.02], [1.6, 12.45, 16.02], [1.6, 11.32, 17.62], [0.0, 10.19, 17.62], [0.0, 9.05, 19.22], [1.6, 12.45, 19.22], [1.6, 11.32, 20.82], [0.0, 10.19, 20.82], [0.0, 9.05, 22.42], [1.6, 12.45, 22.42], [1.6, 11.33, 24.04], [6.4, 10.21, 24.01], [0.0, 9.07, 25.59], [1.6, 12.44, 25.68], [1.61, 11.3, 27.31], [6.4, 10.19, 27.23], [6.36, 8.86, 28.6], [1.6, 12.42, 28.94], [4.8, 2.03, 8.35], [3.2, 1.09, 7.87], [3.2, 0.0, 9.59], [4.8, 3.43, 9.62], [4.8, 2.26, 11.23], [3.2, 1.13, 11.21], [3.2, 0.0, 12.82], [4.8, 3.4, 12.82], [4.8, 2.26, 14.42], [3.2, 1.13, 14.42], [3.2, 0.0, 16.02], [4.8, 3.4, 16.02], [4.8, 2.26, 17.62], [3.2, 1.13, 17.62], [3.2, 0.0, 19.22], [4.8, 3.4, 19.22], [4.8, 2.26, 20.82], [3.2, 1.13, 20.82], [3.2, 0.0, 22.42], [4.8, 3.4, 22.42], [4.8, 2.25, 24.02], [3.2, 1.12, 24.03], [3.2, 13.58, 25.65], [4.8, 3.37, 25.62], [4.81, 2.25, 27.25], [3.21, 1.12, 27.26], [3.23, 13.53, 28.87], [4.82, 3.47, 28.84], [4.8, 6.56, 8.35], [3.2, 5.61, 7.87], [3.2, 4.53, 9.59], [4.8, 7.95, 9.62], [4.8, 6.79, 11.23], [3.2, 5.66, 11.21], [3.2, 4.53, 12.82], [4.8, 7.92, 12.82], [4.8, 6.79, 14.42], [3.2, 5.66, 14.42], [3.2, 4.53, 16.02], [4.8, 7.92, 16.02], [4.8, 6.79, 17.62], [3.2, 5.66, 17.62], [3.2, 4.53, 19.22], [4.8, 7.92, 19.22], [4.8, 6.79, 20.82], [3.2, 5.66, 20.82], [3.2, 4.53, 22.42], [4.8, 7.92, 22.42], [4.8, 6.79, 24.0], [3.2, 5.66, 24.01], [3.2, 4.5, 25.59], [4.8, 7.95, 25.57], [4.8, 6.79, 27.1], [3.19, 5.71, 27.13], [3.2, 4.4, 28.5], [4.8, 7.77, 28.77], [4.8, 11.08, 8.35], [3.2, 10.14, 7.87], [3.2, 9.06, 9.59], [4.8, 12.48, 9.62], [4.8, 11.32, 11.23], [3.2, 10.18, 11.21], [3.2, 9.05, 12.82], [4.8, 12.45, 12.82], [4.8, 11.32, 14.42], [3.2, 10.19, 14.42], [3.2, 9.05, 16.02], [4.8, 12.45, 16.02], [4.8, 11.32, 17.62], [3.2, 10.19, 17.62], [3.2, 9.05, 19.22], [4.8, 12.45, 19.22], [4.8, 11.32, 20.82], [3.2, 10.19, 20.82], [3.2, 9.05, 22.42], [4.8, 12.45, 22.42], [4.8, 11.33, 24.02], [3.2, 10.2, 24.04], [3.2, 9.07, 25.65], [4.8, 12.44, 25.64], [4.8, 11.32, 27.24], [3.2, 10.16, 27.33], [3.18, 8.86, 28.88], [4.85, 12.39, 28.85], [0.86, 9.08, 51.99], [0.51, 11.32, 52.61], [4.29, 7.3, 50.26], [1.42, 12.09, 50.97], [0.53, 7.17, 50.7], [3.44, 12.06, 51.27], [0.89, 11.14, 49.19], [1.75, 8.7, 49.14], [4.77, 11.57, 49.02], [4.17, 9.09, 48.62], [1.4, 12.38, 47.0], [4.84, 7.99, 46.99], [3.96, 12.93, 47.0], [0.47, 7.95, 46.99], [4.22, 9.03, 45.32], [5.02, 11.49, 45.29], [1.82, 8.6, 44.88], [1.02, 11.06, 44.84], [4.59, 7.71, 43.17], [1.63, 12.1, 43.17], [0.76, 7.17, 43.16], [3.67, 12.14, 43.17], [1.02, 11.06, 41.5], [1.82, 8.61, 41.45], [5.02, 11.49, 41.05], [4.22, 9.03, 41.01], [1.4, 12.38, 39.34], [4.84, 7.99, 39.34], [3.96, 12.93, 39.34], [0.47, 7.95, 39.34], [4.22, 9.03, 37.66], [5.02, 11.49, 37.63], [1.82, 8.6, 37.22], [1.02, 11.06, 37.18], [4.61, 7.29, 35.87], [1.65, 12.19, 35.54], [0.77, 7.06, 35.55], [3.66, 12.4, 35.67], [1.05, 11.24, 33.8], [1.05, 8.7, 33.77], [5.06, 10.89, 34.23], [3.68, 8.86, 33.92], [1.72, 11.89, 31.38], [4.11, 8.22, 32.05], [4.25, 12.38, 32.19], [6.12, 8.44, 31.69], [3.04, 9.5, 30.74], [5.68, 10.62, 30.42], [0.86, 2.29, 51.99], [0.51, 4.53, 52.61], [4.29, 0.51, 50.26], [1.42, 5.3, 50.97], [0.53, 0.38, 50.7], [3.44, 5.27, 51.27], [0.89, 4.35, 49.19], [1.75, 1.91, 49.14], [4.77, 4.78, 49.02], [4.17, 2.3, 48.62], [1.4, 5.59, 47.0], [4.84, 1.2, 46.99], [3.96, 6.14, 47.0], [0.47, 1.16, 46.99], [4.22, 2.24, 45.32], [5.02, 4.7, 45.29], [1.82, 1.81, 44.88], [1.02, 4.27, 44.84], [4.59, 0.92, 43.17], [1.63, 5.31, 43.17], [0.76, 0.38, 43.16], [3.67, 5.35, 43.17], [1.02, 4.27, 41.5], [1.82, 1.82, 41.45], [5.02, 4.7, 41.05], [4.22, 2.24, 41.01], [1.4, 5.59, 39.34], [4.84, 1.2, 39.34], [3.96, 6.14, 39.34], [0.47, 1.16, 39.34], [4.22, 2.24, 37.66], [5.02, 4.7, 37.63], [1.82, 1.81, 37.22], [1.02, 4.27, 37.18], [4.63, 1.16, 35.39], [1.62, 5.18, 35.44], [0.77, 0.48, 35.42], [3.67, 5.03, 35.39], [0.97, 4.23, 33.74], [2.19, 1.94, 33.98], [5.06, 4.77, 33.09], [4.51, 2.12, 33.04], [1.46, 5.84, 30.31], [4.61, 0.66, 31.55], [3.39, 6.26, 31.98], [0.06, 0.93, 30.64], [3.11, 1.25, 30.28], [5.1, 5.66, 30.25]], "relaxed_positions_A": [[1.6, 2.03, 8.35], [0.0, 1.09, 7.87], [0.0, 0.0, 9.59], [1.6, 3.43, 9.62], [1.6, 2.26, 11.23], [0.0, 1.13, 11.21], [0.0, 0.0, 12.82], [1.6, 3.4, 12.82], [1.6, 2.26, 14.42], [0.0, 1.13, 14.42], [0.0, 0.0, 16.02], [1.6, 3.4, 16.02], [1.6, 2.26, 17.62], [0.0, 1.13, 17.62], [0.0, 0.0, 19.22], [1.6, 3.4, 19.22], [1.6, 2.26, 20.82], [0.0, 1.13, 20.82], [0.0, 0.0, 22.42], [1.6, 3.4, 22.42], [1.6, 2.25, 24.03], [0.0, 1.12, 24.05], [0.0, 13.56, 25.68], [1.6, 3.37, 25.65], [1.61, 2.22, 27.27], [0.01, 1.11, 27.31], [0.01, 13.54, 28.93], [1.57, 3.51, 28.85], [1.6, 6.56, 8.35], [0.0, 5.61, 7.87], [0.0, 4.53, 9.59], [1.6, 7.95, 9.62], [1.6, 6.79, 11.23], [0.0, 5.66, 11.21], [0.0, 4.53, 12.82], [1.6, 7.92, 12.82], [1.6, 6.79, 14.42], [0.0, 5.66, 14.42], [0.0, 4.53, 16.02], [1.6, 7.92, 16.02], [1.6, 6.79, 17.62], [0.0, 5.66, 17.62], [0.0, 4.53, 19.22], [1.6, 7.92, 19.22], [1.6, 6.79, 20.82], [0.0, 5.66, 20.82], [0.0, 4.53, 22.42], [1.6, 7.92, 22.42], [1.6, 6.79, 24.01], [6.4, 5.66, 24.01], [6.4, 4.5, 25.6], [1.59, 7.97, 25.58], [1.56, 6.84, 27.14], [6.38, 5.73, 27.11], [-0.02, 4.53, 28.56], [1.54, 7.82, 28.83], [1.6, 11.08, 8.35], [0.0, 10.14, 7.87], [0.0, 9.06, 9.59], [1.6, 12.48, 9.62], [1.6, 11.32, 11.23], [0.0, 10.18, 11.21], [0.0, 9.05, 12.82], [1.6, 12.45, 12.82], [1.6, 11.32, 14.42], [0.0, 10.19, 14.42], [0.0, 9.05, 16.02], [1.6, 12.45, 16.02], [1.6, 11.32, 17.62], [0.0, 10.19, 17.62], [0.0, 9.05, 19.22], [1.6, 12.45, 19.22], [1.6, 11.32, 20.82], [0.0, 10.19, 20.82], [0.0, 9.05, 22.42], [1.6, 12.45, 22.42], [1.6, 11.33, 24.04], [6.4, 10.21, 24.01], [-0.0, 9.08, 25.59], [1.61, 12.43, 25.68], [1.6, 11.3, 27.32], [6.4, 10.18, 27.23], [6.35, 8.92, 28.69], [1.6, 12.4, 28.97], [4.8, 2.03, 8.35], [3.2, 1.09, 7.87], [3.2, 0.0, 9.59], [4.8, 3.43, 9.62], [4.8, 2.26, 11.23], [3.2, 1.13, 11.21], [3.2, 0.0, 12.82], [4.8, 3.4, 12.82], [4.8, 2.26, 14.42], [3.2, 1.13, 14.42], [3.2, 0.0, 16.02], [4.8, 3.4, 16.02], [4.8, 2.26, 17.62], [3.2, 1.13, 17.62], [3.2, 0.0, 19.22], [4.8, 3.4, 19.22], [4.8, 2.26, 20.82], [3.2, 1.13, 20.82], [3.2, 0.0, 22.42], [4.8, 3.4, 22.42], [4.8, 2.25, 24.03], [3.2, 1.12, 24.04], [3.2, 13.56, 25.64], [4.8, 3.37, 25.65], [4.81, 2.21, 27.26], [3.22, 1.08, 27.27], [3.23, 13.5, 28.88], [4.81, 3.49, 28.81], [4.8, 6.56, 8.35], [3.2, 5.61, 7.87], [3.2, 4.53, 9.59], [4.8, 7.95, 9.62], [4.8, 6.79, 11.23], [3.2, 5.66, 11.21], [3.2, 4.53, 12.82], [4.8, 7.92, 12.82], [4.8, 6.79, 14.42], [3.2, 5.66, 14.42], [3.2, 4.53, 16.02], [4.8, 7.92, 16.02], [4.8, 6.79, 17.62], [3.2, 5.66, 17.62], [3.2, 4.53, 19.22], [4.8, 7.92, 19.22], [4.8, 6.79, 20.82], [3.2, 5.66, 20.82], [3.2, 4.53, 22.42], [4.8, 7.92, 22.42], [4.8, 6.79, 24.01], [3.2, 5.66, 24.02], [3.19, 4.51, 25.61], [4.79, 7.97, 25.58], [4.79, 6.83, 27.11], [3.18, 5.76, 27.14], [3.19, 4.42, 28.46], [4.8, 7.79, 28.8], [4.8, 11.08, 8.35], [3.2, 10.14, 7.87], [3.2, 9.06, 9.59], [4.8, 12.48, 9.62], [4.8, 11.32, 11.23], [3.2, 10.18, 11.21], [3.2, 9.05, 12.82], [4.8, 12.45, 12.82], [4.8, 11.32, 14.42], [3.2, 10.19, 14.42], [3.2, 9.05, 16.02], [4.8, 12.45, 16.02], [4.8, 11.32, 17.62], [3.2, 10.19, 17.62], [3.2, 9.05, 19.22], [4.8, 12.45, 19.22], [4.8, 11.32, 20.82], [3.2, 10.19, 20.82], [3.2, 9.05, 22.42], [4.8, 12.45, 22.42], [4.8, 11.33, 24.02], [3.2, 10.2, 24.04], [3.19, 9.09, 25.65], [4.8, 12.43, 25.64], [4.8, 11.3, 27.23], [3.2, 10.16, 27.34], [3.18, 8.86, 28.91], [4.86, 12.37, 28.86], [0.87, 9.05, 52.0], [0.51, 11.29, 52.61], [4.3, 7.27, 50.27], [1.42, 12.06, 50.98], [0.54, 7.14, 50.71], [3.45, 12.03, 51.28], [0.9, 11.11, 49.2], [1.76, 8.67, 49.15], [4.78, 11.54, 49.03], [4.17, 9.06, 48.63], [1.41, 12.35, 47.01], [4.84, 7.96, 47.0], [3.97, 12.9, 47.01], [0.48, 7.92, 47.0], [4.23, 9.0, 45.33], [5.03, 11.46, 45.3], [1.83, 8.57, 44.89], [1.02, 11.03, 44.85], [4.59, 7.68, 43.18], [1.64, 12.07, 43.18], [0.77, 7.14, 43.17], [3.68, 12.11, 43.18], [1.03, 11.03, 41.5], [1.83, 8.58, 41.46], [5.03, 11.47, 41.06], [4.23, 9.0, 41.02], [1.41, 12.35, 39.35], [4.84, 7.96, 39.34], [3.97, 12.9, 39.35], [0.48, 7.92, 39.35], [4.23, 9.0, 37.67], [5.03, 11.46, 37.64], [1.83, 8.57, 37.23], [1.02, 11.03, 37.19], [4.64, 7.26, 35.84], [1.65, 12.16, 35.54], [0.79, 7.04, 35.56], [3.66, 12.43, 35.7], [1.06, 11.2, 33.82], [1.14, 8.64, 33.74], [5.06, 10.91, 34.31], [3.74, 8.85, 33.96], [1.8, 11.87, 31.4], [4.16, 8.22, 32.08], [4.35, 12.35, 32.17], [6.16, 8.43, 31.68], [3.06, 9.51, 30.81], [5.72, 10.6, 30.43], [0.87, 2.26, 52.0], [0.51, 4.5, 52.61], [4.3, 0.48, 50.27], [1.42, 5.27, 50.98], [0.54, 0.35, 50.71], [3.45, 5.24, 51.28], [0.9, 4.32, 49.2], [1.76, 1.88, 49.15], [4.78, 4.75, 49.03], [4.17, 2.27, 48.63], [1.41, 5.56, 47.01], [4.84, 1.17, 47.0], [3.97, 6.11, 47.01], [0.48, 1.13, 47.0], [4.23, 2.21, 45.33], [5.03, 4.67, 45.3], [1.83, 1.78, 44.89], [1.02, 4.24, 44.85], [4.59, 0.89, 43.18], [1.64, 5.28, 43.18], [0.77, 0.35, 43.17], [3.68, 5.32, 43.18], [1.03, 4.24, 41.5], [1.83, 1.79, 41.46], [5.03, 4.67, 41.06], [4.23, 2.21, 41.02], [1.41, 5.56, 39.35], [4.84, 1.17, 39.34], [3.97, 6.11, 39.35], [0.48, 1.13, 39.35], [4.23, 2.21, 37.67], [5.03, 4.67, 37.64], [1.83, 1.78, 37.23], [1.02, 4.24, 37.19], [4.63, 1.18, 35.38], [1.63, 5.15, 35.44], [0.76, 0.45, 35.42], [3.68, 4.99, 35.4], [1.0, 4.21, 33.74], [2.16, 1.9, 33.94], [5.09, 4.77, 33.1], [4.5, 2.12, 33.04], [1.54, 5.82, 30.32], [4.62, 0.66, 31.55], [3.42, 6.26, 32.03], [0.05, 0.98, 30.64], [3.09, 1.2, 30.32], [5.09, 5.66, 30.22]], "largest_force_eV_per_A": 0.03}, "notes_on_the_results": {"warnings": ["The joined cell has rearranged, moving an atom of S in Ag₃PS₄ by 1.6 Å, and another search could end elsewhere.", "The crystals have begun to react or mix, and the values include that. These atoms have lost at least half of their shortest bonds to their own crystal, and are bonded to the other: 1 Ag of Ag₃PS₄ (from S to P) and 1 Ag of Ag₃PS₄ (from S to B)."]}, "run_times": ["structure search with the learned potential PET-MAD and D3 (264 atoms): 803 s on 16 vCPUs (AMD EPYC).", "r²SCAN+rVV10 potentials and edges of a bulk crystal in our DFT code, 2 runs (2 to 16 atoms): 6 to 18 s each on 16 vCPUs (Intel Xeon).", "HSE06 band edges of a bulk crystal in our DFT code, 2 runs (2 to 16 atoms): 7 to 8 s each on 16 vCPUs (AMD EPYC, Intel Xeon).", "r²SCAN+rVV10 relaxation of a slab in our DFT code, 3 runs (96 to 264 atoms): 110 to 1,195 s each on 16 vCPUs (AMD EPYC, Intel Xeon).", "r²SCAN+rVV10 single point of a slab in our DFT code, 3 runs (96 to 264 atoms): 73 to 938 s each on 16 vCPUs (Intel Xeon)."]}